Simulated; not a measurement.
{"series": "Thermal ALD from Mo(PF3)6 and Si2H6", "what_changes": "the film or its face", "about": "These values are gathered from the members' own records, and the series may have further members that aren't given here. A pair of members is compared in the methods that have both. The methods disagree on it if two put it in opposite orders, each by more than any stated margin, and it's otherwise too close to tell if one is within that margin. Signs are counted likewise. A percentage is null where the mean size is within the margin. Agreement between methods doesn't show that they're right.", "quantities": [{"quantity": "the width of the film's window of self-limited growth up to 400 °C, in K (25 for each temperature in it)", "methods_and_checks": ["Our own mean-field simulations of thermal ALD on one face of the film, every 25 °C from 50 to 650 °C, with rate constants from plane-wave DFT: rev-vdW-DF2's structures and vibrations, and each functional's single points. Doses are 10 Pa of the precursor for 2 s and 100 Pa of each co-reactant for 10 s. optB88-vdW is close kin to rev-vdW-DF2, and RPBE has no dispersion, which can give a molecule a false barrier to landing. The model has only the film's own surface and buries free carbon only where a quantity says so, so it can miss the decomposition that ends a real window. It assumes that by-products never return, so that an uphill cycle can run, that a dose of Si or B limits itself, and that just one layer of a compound film can react in a cycle, and mixes freely. It also assumes that H and a co-reactant's own species don't crowd the precursor's, though in DFT's layers they do. Many windows rest on that, so a note gives rev-vdW-DF2's value with shared crowding where it differs. Each cycle has its own list of steps, whose choice can change a carbon-bearing precursor's growth hundreds of times, and decide whether there is any. A full layer can jam, since a step's products need their whole size in it, which can give a false lack of growth. Growth can be very sensitive to those sizes: making one residue 7% smaller cut one cycle's a hundredfold, and giving fragments that differ only in H their own sizes, in place of one, moved some onsets by over 200 K, in several functionals alike. Growth counts as the film's where it's near its composition, the precursor doesn't go on depositing with its residues, and no one foreign solid stays favoured, with over one atom a nm² of its foreign elements on the face, through all the doses (in unlimited growth, the precursor's) of the last cycle, or of most of the last ones where they swing. One usually is after some dose, so a real film may be impure. Growth doesn't count as self-limited where a longer dose of the precursor, or of a co-reactant with Al or Zn, was found to raise the deposit steeply, to several layers. All four functionals put every checked deposition from a halide, a carbonyl or RuO4 too far uphill, by about half of its enthalpy's mean size, so a lack of growth, or etching, may be false even where they agree. This model missed our pass mark against published processes (70% of each outcome right, and temperatures within 50 K, better than guessing their median and 75% in order). So did an earlier version, whose cases guided its changes. It ran at its own doses, on flat faces, and is fitted to no case, but wasn't built blind to any. Growth counted, self-limited or not, at any temperature that the paper tried, unless one foreign solid stayed favoured. The figures are rev-vdW-DF2's. Its new cases are too few for a pass. Of 6 processes that grew the metal, it grew it in 3, but all of those are just old cases with one more dose. In 6 that grew an oxide or a nitride, it grew no metal, but nothing else either. For 7 precursors, its temperatures of decomposition were a mean 219 K from the published ones (42% of the absolute temperature; +162 K with its sign), or 120 K (23%; +40 K) if their carbon can become graphite, against 85 K for guessing their median. Many of the published ones are only upper bounds, and one is disputed. On the old cases, which are no test of the changes, it grew the metal in 19 of the 24 that did (RPBE in 4, and rev-vdW-DF2 in 2 if every adsorbate crowds every other), and wrongly in 3 of the 11 that didn't. It was off by 78 K (16%; +58 K) in 18 lowest reported temperatures of growth, against 47 K for guessing, and by 267 K (50%; +255 K) in 8 of decomposition, or 126 K (24%; +37 K) with graphite, against 86 K. Temperatures outside 50 to 650 °C count as those ends, and without graphite 9 of the 15 precursors didn't decompose below 650 °C. Most of the processes that grew the metal burn the ligands of Ru, Rh or Ir, and none confirms the model's growth from a chloride, or of a silicide or an aluminide. The model also missed our pass mark on published processes for Co, Cu, Ni, Pt, W and four nitrides, with no silicide or aluminide among them. They were listed beforehand, but the model was then changed after runs on closely related cycles, and a few weren't calculated. In rev-vdW-DF2 it grew the metal in 13 of 15 that did (7 if every adsorbate crowds every other, and 4 in RPBE), though two of those were only a Cu precursor's own decomposition. The count stayed at 13 until more of nitrogen's steps were added, which made it 14, but that came after these results had been seen, so the gain is no test. It grew the metal in just 2 of 12 more that had been set aside as poorer tests. It grew a conducting nitride in 2 of 10 that did, and only from 450 °C. Of 28 that gave an oxide, another nitride or nothing, it wrongly grew the conductor in 11 (4 with that crowding), and nothing in 14. With O₂ or O₃ as the only co-reactant, all 12 processes of Co, Cu, Ni and W really gave oxides, but it gave the metal in 7. It was off by a mean 122 K (23% of the absolute temperature; +89 K with its sign) in 11 lowest reported temperatures of growth, most of all on the nitrides, against 79 K for guessing their median. In 11 temperatures of decomposition, many only bounds and none on Cu or Ni, it was off by 264 K (51%; +264 K), or 135 K (26%; +84 K) with graphite, against 66 K. Those figures count as 650 °C the 2 that didn't grow below that, and the 7 that didn't decompose (1 with graphite)."], "members": [{"member": "Mo₃Si(110)", "rev-vdW-DF2": 0.0, "r²SCAN+rVV10": 0.0, "optB88-vdW": 0.0, "RPBE": 0.0}, {"member": "hexagonal MoSi₂(10-11)", "rev-vdW-DF2": 0.0, "r²SCAN+rVV10": 0.0, "optB88-vdW": 0.0, "RPBE": 0.0}, {"member": "tetragonal MoSi₂(110)", "rev-vdW-DF2": 0.0, "r²SCAN+rVV10": 0.0, "optB88-vdW": 0.0, "RPBE": 0.0}, {"member": "tetragonal MoSi₂(112)", "note": "Near or below the simulated amounts of Si*, DFT's layers rebuild the face or react, so their saturation is unsure, and a real face may go on reacting.", "rev-vdW-DF2": 0.0, "r²SCAN+rVV10": 0.0, "optB88-vdW": 0.0, "RPBE": 0.0}], "agreement": {"margin": 25.0, "all methods but RPBE": {"on_each_member's_sign": {"agree": 0, "disagree": 0, "too_close_to_tell": 4}, "on_each_pair's_order": {"agree": 0, "disagree": 0, "too_close_to_tell": 6}}, "all methods": {"on_each_member's_sign": {"agree": 0, "disagree": 0, "too_close_to_tell": 4}, "on_each_pair's_order": {"agree": 0, "disagree": 0, "too_close_to_tell": 6}}, "r²SCAN+rVV10 against rev-vdW-DF2": {"on_each_member's_sign": {"agree": 0, "disagree": 0, "too_close_to_tell": 4}, "on_each_pair's_order": {"agree": 0, "disagree": 0, "too_close_to_tell": 6}, "mean_difference": 0.0, "mean_absolute_difference_as_percent_of_the_mean_size": null, "mean_absolute_difference_in_changes_between_members_as_percent_of_their_mean_size": null}, "optB88-vdW against rev-vdW-DF2": {"on_each_member's_sign": {"agree": 0, "disagree": 0, "too_close_to_tell": 4}, "on_each_pair's_order": {"agree": 0, "disagree": 0, "too_close_to_tell": 6}, "mean_difference": 0.0, "mean_absolute_difference_as_percent_of_the_mean_size": null, "mean_absolute_difference_in_changes_between_members_as_percent_of_their_mean_size": null}, "RPBE against rev-vdW-DF2": {"on_each_member's_sign": {"agree": 0, "disagree": 0, "too_close_to_tell": 4}, "on_each_pair's_order": {"agree": 0, "disagree": 0, "too_close_to_tell": 6}, "mean_difference": 0.0, "mean_absolute_difference_as_percent_of_the_mean_size": null, "mean_absolute_difference_in_changes_between_members_as_percent_of_their_mean_size": null}}}]}